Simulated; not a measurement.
{"property": "local vibrational modes of a defect", "host": "zinc-blende InP", "formula": "InP", "defect": "Mg on a site of In paired with P on a site of In", "symbol": "Mg_In–P_In", "charge": "+1", "space_group_of_the_host": "F-43m", "series": ["Local modes of P on a site of In paired with another defect, in zinc-blende InP", "Local modes of Mg_In–P_In in zinc-blende InP, by charge", "Local modes of Mg_In–P_In(+1) across hosts"], "method": "Every value is calculated by DFT, and not measured, in the plane-wave PAW program VASP 6.6.1, and is in the meta-GGA r²SCAN unless it's under another method's name. The cell has 64 sites, on the lattice of r²SCAN in our DFT code, with a shifted 2×2×2 k-mesh, a cutoff of 500 eV and the PAW files In_d, Mg and P_GW. Its charge has a uniform background, and its forces no correction for that. Each run began with a rough one in PBEsol, from neutral atoms, whose mismatch in charge can set off a BRMIX warning there. The form and spin that it starts from were the lowest at this charge in HSE06, in a search of many sites, shapes and spins in our DFT code, on an earlier build, in which this charge is stable for some Fermi levels. That leaves out states whose carrier spreads into the host's bands. Such a search misses a lower form in about 4% of cases. r²SCAN relaxed that start, and moved each light atom (P#2 and Mg#1) by ±0.02 Å along three axes. The other force constants began as the perfect supercell's in r²SCAN, with guessed springs for new bonds. Those that a local mode needs were then calculated, by further moves along it, until at least 95% of it lay along calculated moves. That analysis is by our own code. To compare methods, r²SCAN, the screened hybrid HSE06 and the GGAs PBEsol and RPBE were each set to relax the defect in a cell of 64 sites with one k-point, and to move it there along the highest of those modes, up to three (only the highest of a degenerate set), allowing for a small change in their shape. All keep that one lattice. Each method's own would change its values. There is no dispersion term, spin–orbit coupling, temperature or zero-point expansion of the lattice.", "lab_check": "For modes of heavier atoms, r²SCAN passed a check against 45 measured lines in semiconductors, with none in an oxide. It found no mode for one. Its harmonic values of the rest were 2.0% off on average and 9% at worst, and its changes between defects in one host were 8% off, with the right sign in 269 of the 270 that were over 3%. HSE06 was about 2% off, and PBEsol and RPBE 3 to 4% too low. Over both H and heavier atoms, 45 isotope shifts were 4.6% off. Most of the measured lines were read in abstracts, reviews and tables, and no mode in a gap of the host's bands was among them.", "known_error": "No larger cell was tried in this host. In silicon, a cell of this size with this k-mesh mostly gave wavenumbers up to 3% lower than one of 216 sites, and another structure for H beside Pt or Ag. Harder PAW files at 950 eV changed 115 defects' modes by 0.5% on average and 7% at most. Moving every atom changed three defects' by at most 0.2%. A mode near a band's edge can count as local in one cell and not in another, and one can be missed if it's weakly localised, above all in a gap, or if it lies mostly on a displaced neighbour. Under 1,000 cm⁻¹ HSE06's values, which come from its forces, are now and then rough. ", "definitions": "A local mode here lies outside the perfect crystal's phonon bands (over 1% above their top, or in a gap and 2.5% clear of them), and has at least 30% of its kinetic energy on the light atoms and their neighbours. The defect's other atoms may have modes of their own, which are given apart, and only where they were calculated and lie over 2% above the bands. The point group is that of the atoms within about 3 Å of the defect, to 0.05 Å. Modes that it makes degenerate are given as one, at their mean, since the cell's shape and its k-points can split them, and can lower the point group too. Wavenumbers are harmonic unless they're called anharmonic, and are for each element's commonest isotope. Whether a mode shows in infrared absorption or Raman scattering isn't calculated. A light atom's force constants and own wavenumbers are with every other atom held, along its three principal axes, and aren't lines of a spectrum. Its quartiles are those of the wavenumbers among which its kinetic energy along that axis is shared once all atoms move. Inside the host's bands these are rough, since they rest mostly on the perfect crystal's force constants, and are no sharp lines. A small v is a vacancy.", "notes": ["In the run with a net spin of 2 μB the energy stopped changing before the density was self-consistent, so that energy is rough.", "It may have further local modes, whose calculation didn't settle.", "HSE06 has no value for a mode that may mix strongly with others in that method, or that it found unstable."], "structure_in_r²SCAN": {"shape": "One Mg lies on a 4-fold site of In, with 4 P at 2.50 to 2.65 Å. One P lies on a 4-fold site of In, with 4 P at 2.23 to 2.27 Å. Those two atoms are 4.14 Å apart.", "point_group": "Cs", "atoms_Å": {"Mg#1": "0.000 0.000 0.000", "P#2": "2.929 -0.053 -2.930", "P#3": "1.625 -1.307 -1.626", "P#4": "4.246 -1.343 -4.246", "P#5": "1.617 1.272 -4.227", "P#6": "4.227 1.272 -1.618", "P#7": "1.416 1.410 1.502", "P#8": "-1.503 1.410 -1.415", "P#9": "-1.465 -1.478 1.466", "In#10": "-2.969 0.000 -2.904", "In#11": "2.905 -0.001 2.969", "In#12": "-0.007 2.907 2.974"}, "largest_force_left_eV/Å": 0.005}, "electrons_in_r²SCAN": {"net_spin_μB": 0, "least_gap_within_one_spin_at_the_k_point_eV": 1.3, "energies_of_other_net_spins_above_it_unrelaxed_with_64_sites_and_one_k_point_eV": {"2 μB": 1.35}}, "top_of_the_host's_phonon_bands_in_r²SCAN": "341 cm⁻¹, from the force constants of a perfect cell of 216 sites. Those lack the long-range field of the longest longitudinal optical waves, which may lie higher, or in a gap. Without that field a gap among the optical bands can also close, and a mode in it then isn't listed.", "local_modes": [{"r²SCAN_wavenumber_cm⁻¹": 398, "degeneracy": 1, "lies": "17% above the host's phonon bands", "shares_of_its_kinetic_energy": {"P#2": 0.61, "P#3": 0.24, "P#4": 0.05, "P#5": 0.03, "P#6": 0.03}, "moves_for_a_longest_of_1": {"Mg#1": "-0.01 0.05 0.01", "P#2": "0.65 0.40 -0.65", "P#3": "-0.38 -0.31 0.39", "P#4": "-0.20 0.00 0.21", "P#5": "-0.11 -0.10 0.15", "P#6": "-0.15 -0.10 0.11", "P#7": "-0.01 -0.04 -0.03", "P#9": "0.03 -0.02 -0.03"}, "changes_of_bonds_with_those_moves": {"P#2–P#3": 1.61, "P#2–P#4": -0.77, "P#2–P#5": -0.32, "P#2–P#6": -0.31, "Mg#1–P#3": -0.28}, "direction_of_P#2's_move": "12° from a ⟨111⟩ direction", "by_method_with_64_sites_and_one_k_point_cm⁻¹": {"r²SCAN": 399, "HSE06": 416, "PBEsol": 392, "RPBE": 398}, "methods'_range_as_%_of_their_mean": 6.0}, {"r²SCAN_wavenumber_cm⁻¹": 380, "degeneracy": 1, "lies": "11% above the host's phonon bands", "shares_of_its_kinetic_energy": {"P#2": 0.58, "P#4": 0.14, "P#6": 0.07, "P#5": 0.07, "P#3": 0.04, "Mg#1": 0.03}, "moves_for_a_longest_of_1": {"Mg#1": "-0.02 0.23 0.04", "P#2": "-0.28 0.92 0.29", "P#3": "0.05 -0.25 -0.05", "P#4": "0.22 -0.37 -0.22", "P#5": "0.15 -0.32 0.02", "P#6": "-0.02 -0.32 -0.15", "P#7": "-0.07 -0.06 -0.05", "P#8": "0.04 -0.05 0.06", "P#9": "-0.01 -0.06 0.01"}, "changes_of_bonds_with_those_moves": {"P#2–P#3": 0.26, "P#2–P#4": 1.32, "P#2–P#5": -0.81, "P#2–P#6": -0.82, "Mg#1–P#7": -0.25, "Mg#1–P#8": -0.21, "Mg#1–P#9": 0.15, "Mg#1–P#3": 0.34}, "direction_of_P#2's_move": "24° from a ⟨100⟩ direction", "isotopes_in_r²SCAN": [{"change": "²⁶Mg in place of ²⁴Mg at Mg#1", "wavenumber_cm⁻¹": 379, "shift_cm⁻¹": -0.3}], "by_method_with_64_sites_and_one_k_point_cm⁻¹": {"r²SCAN": 382, "HSE06": 399, "PBEsol": 374, "RPBE": 383}, "methods'_range_as_%_of_their_mean": 6.6}, {"r²SCAN_wavenumber_cm⁻¹": 377, "degeneracy": 1, "lies": "11% above the host's phonon bands", "shares_of_its_kinetic_energy": {"Mg#1": 0.36, "P#7": 0.19, "P#8": 0.19, "P#2": 0.11, "P#5": 0.02, "P#6": 0.02}, "moves_for_a_longest_of_1": {"Mg#1": "0.70 -0.01 0.71", "P#2": "-0.34 -0.01 -0.34", "P#3": "0.09 0.01 0.08", "P#4": "0.09 0.00 0.09", "P#5": "0.15 -0.04 0.15", "P#6": "0.14 0.05 0.16", "P#7": "-0.32 -0.34 -0.43", "P#8": "-0.43 0.32 -0.33"}, "changes_of_bonds_with_those_moves": {"P#2–P#5": -0.58, "P#2–P#6": 0.6, "Mg#1–P#7": -1.45, "Mg#1–P#8": 1.46}, "direction_of_Mg#1's_move": "0° from a ⟨110⟩ direction", "isotopes_in_r²SCAN": [{"change": "²⁶Mg in place of ²⁴Mg at Mg#1", "wavenumber_cm⁻¹": 371, "shift_cm⁻¹": -6.7}], "by_method_with_64_sites_and_one_k_point_cm⁻¹": {"r²SCAN": 377, "PBEsol": 364, "RPBE": 380}, "methods'_range_as_%_of_their_mean": 4.3}, {"r²SCAN_wavenumber_cm⁻¹": 376, "degeneracy": 1, "lies": "10% above the host's phonon bands", "shares_of_its_kinetic_energy": {"P#2": 0.48, "P#6": 0.1, "P#5": 0.1, "Mg#1": 0.08, "P#8": 0.04, "P#7": 0.04, "P#3": 0.04, "P#4": 0.04}, "moves_for_a_longest_of_1": {"Mg#1": "0.33 -0.01 0.33", "P#2": "0.71 -0.01 0.70", "P#3": "-0.20 0.00 -0.20", "P#4": "-0.20 0.00 -0.18", "P#5": "-0.30 0.13 -0.31", "P#6": "-0.32 -0.12 -0.30", "P#7": "-0.23 -0.14 -0.12", "P#8": "-0.13 0.13 -0.24"}, "changes_of_bonds_with_those_moves": {"P#2–P#5": 1.24, "P#2–P#6": -1.24, "Mg#1–P#7": -0.66, "Mg#1–P#8": 0.68}, "direction_of_P#2's_move": "1° from a ⟨110⟩ direction", "isotopes_in_r²SCAN": [{"change": "²⁶Mg in place of ²⁴Mg at Mg#1", "no_value": "It then mixes with other modes, or no longer counts as local."}]}, {"r²SCAN_wavenumber_cm⁻¹": 360, "degeneracy": 1, "lies": "5% above the host's phonon bands, but so near them that the longest longitudinal optical waves, which the cell lacks, may reach it", "shares_of_its_kinetic_energy": {"Mg#1": 0.31, "P#9": 0.18, "P#7": 0.13, "P#8": 0.12, "P#2": 0.02}, "moves_for_a_longest_of_1": {"Mg#1": "0.28 0.92 -0.27", "P#2": "0.03 -0.22 -0.02", "P#3": "0.05 0.01 -0.05", "P#4": "-0.08 0.07 0.08", "P#5": "-0.02 0.09 -0.01", "P#6": "0.00 0.09 0.02", "P#7": "-0.30 -0.29 -0.37", "P#8": "0.34 -0.30 0.30", "P#9": "-0.33 -0.48 0.32"}, "changes_of_bonds_with_those_moves": {"P#2–P#3": -0.16, "P#2–P#4": -0.29, "P#2–P#5": 0.21, "P#2–P#6": 0.19, "Mg#1–P#7": -1.07, "Mg#1–P#8": -1.05, "Mg#1–P#9": 1.51, "Mg#1–P#3": 0.17}, "direction_of_Mg#1's_move": "23° from a ⟨100⟩ direction", "isotopes_in_r²SCAN": [{"change": "²⁶Mg in place of ²⁴Mg at Mg#1", "wavenumber_cm⁻¹": 356, "shift_cm⁻¹": -4.1}]}, {"r²SCAN_wavenumber_cm⁻¹": 263, "degeneracy": 1, "lies": "in the gap between the host's phonon bands, from 179 to 295 cm⁻¹", "motion": "It's mostly a motion of other atoms, with under a tenth of its kinetic energy on P#2 and Mg#1.", "shares_of_its_kinetic_energy": {"P#4": 0.31, "P#3": 0.25, "P#6": 0.12, "Mg#1": 0.07, "P#5": 0.07, "P#9": 0.03, "P#8": 0.03, "P#7": 0.03}, "moves_for_a_longest_of_1": {"Mg#1": "-0.32 0.34 0.30", "P#2": "0.09 0.00 -0.08", "P#3": "0.40 -0.71 -0.39", "P#4": "0.53 0.73 -0.44", "P#5": "-0.36 -0.04 0.32", "P#6": "-0.46 0.09 0.41", "P#7": "0.14 0.19 0.19", "P#8": "-0.19 0.19 -0.15", "P#9": "-0.23 -0.09 0.22"}, "changes_of_bonds_with_those_moves": {"Mg#1–P#7": 0.11, "Mg#1–P#9": 0.16, "Mg#1–P#3": 1.38}, "isotopes_in_r²SCAN": [{"change": "²⁶Mg in place of ²⁴Mg at Mg#1", "wavenumber_cm⁻¹": 262, "shift_cm⁻¹": -0.8}]}, {"r²SCAN_wavenumber_cm⁻¹": 259, "degeneracy": 1, "lies": "in the gap between the host's phonon bands, from 179 to 295 cm⁻¹", "motion": "It's mostly a motion of other atoms, with under a tenth of its kinetic energy on P#2 and Mg#1.", "shares_of_its_kinetic_energy": {"P#5": 0.33, "P#6": 0.28, "P#4": 0.25, "P#3": 0.04}, "moves_for_a_longest_of_1": {"Mg#1": "0.02 0.03 0.07", "P#3": "0.28 -0.05 0.21", "P#4": "-0.57 0.06 -0.66", "P#5": "-0.34 0.50 0.80", "P#6": "0.73 -0.50 -0.28", "P#7": "0.05 0.00 0.03", "P#8": "0.00 0.04 0.03"}, "changes_of_bonds_with_those_moves": {"Mg#1–P#3": 0.11}}, {"r²SCAN_wavenumber_cm⁻¹": 209, "degeneracy": 1, "lies": "in the gap between the host's phonon bands, from 179 to 295 cm⁻¹", "shares_of_its_kinetic_energy": {"Mg#1": 0.26, "P#9": 0.1, "P#3": 0.09, "P#2": 0.08, "P#4": 0.08, "P#5": 0.04, "P#6": 0.04}, "moves_for_a_longest_of_1": {"Mg#1": "-0.55 -0.20 0.81", "P#2": "0.33 0.06 -0.37", "P#3": "0.12 0.50 -0.11", "P#4": "0.31 -0.22 -0.31", "P#5": "0.21 0.06 -0.29", "P#6": "0.23 0.05 -0.24", "P#8": "0.11 -0.11 0.10", "P#9": "-0.32 -0.27 0.34", "In#10": "-0.01 -0.03 -0.05", "In#11": "-0.01 0.00 -0.06"}, "changes_of_bonds_with_those_moves": {"P#2–P#4": 0.11, "Mg#1–P#9": -0.36, "Mg#1–P#3": 0.64}, "direction_of_Mg#1's_move": "16° from a ⟨110⟩ direction", "isotopes_in_r²SCAN": [{"change": "²⁶Mg in place of ²⁴Mg at Mg#1", "wavenumber_cm⁻¹": 207, "shift_cm⁻¹": -2.1}]}, {"r²SCAN_wavenumber_cm⁻¹": 206, "degeneracy": 1, "lies": "in the gap between the host's phonon bands, from 179 to 295 cm⁻¹", "shares_of_its_kinetic_energy": {"Mg#1": 0.27, "P#7": 0.12, "P#8": 0.09, "In#11": 0.09, "In#10": 0.07, "In#12": 0.06}, "moves_for_a_longest_of_1": {"Mg#1": "-0.81 -0.09 -0.58", "P#2": "0.12 -0.01 0.02", "P#3": "0.03 0.06 0.00", "P#4": "0.07 -0.05 -0.03", "P#5": "0.08 -0.02 0.07", "P#6": "0.18 0.01 0.00", "P#7": "-0.33 -0.32 -0.35", "P#8": "-0.31 0.29 -0.29", "P#9": "-0.09 -0.06 0.04", "In#10": "0.17 0.07 0.15", "In#11": "0.17 -0.09 0.17", "In#12": "-0.11 0.13 0.14"}, "changes_of_bonds_with_those_moves": {"Mg#1–P#7": 0.28, "Mg#1–P#8": -0.25}, "direction_of_Mg#1's_move": "11° from a ⟨110⟩ direction", "isotopes_in_r²SCAN": [{"change": "²⁶Mg in place of ²⁴Mg at Mg#1", "wavenumber_cm⁻¹": 204, "shift_cm⁻¹": -2.2}]}, {"r²SCAN_wavenumber_cm⁻¹": 203, "degeneracy": 1, "lies": "in the gap between the host's phonon bands, from 179 to 295 cm⁻¹", "shares_of_its_kinetic_energy": {"Mg#1": 0.27, "P#3": 0.1, "P#9": 0.05, "P#8": 0.04, "In#12": 0.04, "In#10": 0.03, "P#2": 0.03, "P#7": 0.03, "In#11": 0.02}, "moves_for_a_longest_of_1": {"Mg#1": "-0.05 1.00 -0.03", "P#2": "0.18 0.12 -0.21", "P#3": "0.01 0.54 -0.02", "P#4": "0.14 -0.05 -0.14", "P#5": "0.06 0.10 -0.13", "P#6": "0.10 0.10 -0.09", "P#7": "0.15 0.17 0.17", "P#8": "-0.21 0.21 -0.19", "P#9": "0.23 0.18 -0.23", "In#10": "0.09 0.11 0.08", "In#11": "-0.06 0.10 -0.06", "In#12": "0.05 -0.13 -0.10"}, "changes_of_bonds_with_those_moves": {"Mg#1–P#7": -0.23, "Mg#1–P#8": -0.26, "Mg#1–P#9": 0.2, "Mg#1–P#3": 0.26}, "direction_of_Mg#1's_move": "3° from a ⟨100⟩ direction", "isotopes_in_r²SCAN": [{"change": "²⁶Mg in place of ²⁴Mg at Mg#1", "wavenumber_cm⁻¹": 201, "shift_cm⁻¹": -2.2}]}, {"r²SCAN_wavenumber_cm⁻¹": 190, "degeneracy": 1, "lies": "in the gap between the host's phonon bands, from 179 to 295 cm⁻¹", "shares_of_its_kinetic_energy": {"P#2": 0.23, "P#6": 0.17, "P#4": 0.15, "P#5": 0.07, "P#3": 0.05, "Mg#1": 0.02}, "moves_for_a_longest_of_1": {"Mg#1": "-0.07 0.36 0.01", "P#2": "-0.08 -0.95 -0.29", "P#3": "-0.24 -0.41 0.08", "P#4": "0.20 -0.69 -0.36", "P#5": "0.12 -0.53 0.00", "P#6": "-0.30 -0.68 -0.43", "P#7": "0.07 0.08 0.03", "P#8": "-0.06 0.10 -0.08", "P#9": "0.07 0.09 -0.07", "In#10": "0.03 0.05 0.04", "In#11": "-0.01 0.02 -0.04", "In#12": "0.06 0.00 -0.03"}, "changes_of_bonds_with_those_moves": {"Mg#1–P#3": 0.23}, "direction_of_P#2's_move": "18° from a ⟨100⟩ direction", "isotopes_in_r²SCAN": [{"change": "²⁶Mg in place of ²⁴Mg at Mg#1", "wavenumber_cm⁻¹": 190, "shift_cm⁻¹": -0.2}]}, {"r²SCAN_wavenumber_cm⁻¹": 188, "degeneracy": 1, "lies": "in the gap between the host's phonon bands, from 179 to 295 cm⁻¹", "shares_of_its_kinetic_energy": {"P#5": 0.23, "P#2": 0.22, "P#6": 0.12, "P#4": 0.05, "P#3": 0.04}, "moves_for_a_longest_of_1": {"Mg#1": "-0.12 -0.14 -0.17", "P#2": "-0.71 0.25 -0.65", "P#3": "-0.24 0.08 -0.35", "P#4": "-0.36 0.20 -0.22", "P#5": "-0.67 0.48 -0.56", "P#6": "-0.50 -0.16 -0.51", "P#7": "-0.07 -0.09 -0.09", "P#8": "-0.05 0.04 -0.02", "In#10": "-0.03 0.03 0.05", "In#11": "0.07 -0.05 0.01", "In#12": "-0.02 0.07 0.01"}, "changes_of_bonds_with_those_moves": {"Mg#1–P#7": 0.1}, "direction_of_P#2's_move": "15° from a ⟨110⟩ direction"}], "light_atoms_in_r²SCAN": [{"atom": "P#2", "neighbours_Å": {"P#3": 2.23, "P#4": 2.265, "P#5": 2.272, "P#6": 2.272}, "principal_axes": [{"axis": "-0.64 -0.41 0.64", "force_constant_eV/Å²": 12.6, "own_wavenumber_cm⁻¹": 333, "quartiles_cm⁻¹": [200, 400, 400]}, {"axis": "-0.32 0.91 0.27", "force_constant_eV/Å²": 11.6, "own_wavenumber_cm⁻¹": 319, "quartiles_cm⁻¹": [190, 380, 380]}, {"axis": "-0.69 -0.03 -0.72", "force_constant_eV/Å²": 11.4, "own_wavenumber_cm⁻¹": 316, "quartiles_cm⁻¹": [190, 380, 380]}]}, {"atom": "Mg#1", "neighbours_Å": {"P#7": 2.5, "P#8": 2.5, "P#9": 2.546, "P#3": 2.645}, "principal_axes": [{"axis": "0.71 -0.01 0.71", "force_constant_eV/Å²": 7.49, "own_wavenumber_cm⁻¹": 291, "quartiles_cm⁻¹": [210, 330, 380]}, {"axis": "-0.30 -0.91 0.29", "force_constant_eV/Å²": 6.51, "own_wavenumber_cm⁻¹": 272, "quartiles_cm⁻¹": [200, 210, 360]}, {"axis": "-0.64 0.42 0.64", "force_constant_eV/Å²": 4.91, "own_wavenumber_cm⁻¹": 236, "quartiles_cm⁻¹": [150, 210, 310]}]}], "bonds_by_method_with_64_sites_and_one_k_point_Å": {"mean from P#2 to P#3, P#4, P#5 and P#6": {"r²SCAN": 2.259, "HSE06": 2.258, "PBEsol": 2.266, "RPBE": 2.26}, "mean from Mg#1 to P#7, P#8 and P#9": {"r²SCAN": 2.514, "HSE06": 2.518, "PBEsol": 2.521, "RPBE": 2.502}}, "host_crystal": {"primitive_cell_Å": ["2.9534 -2.9534 0.0000", "-2.9534 0.0000 -2.9533", "2.9534 2.9534 0.0000"], "supercell_matrices": {"64 sites": [[-2, -4, -2], [-2, 0, 2], [-2, 0, -2]]}}, "run_times": ["r²SCAN relaxation, force constants and local modes, in VASP, in the small cell, on a 2×2×2 k-mesh (64 atoms): 9,901 s on 32 vCPUs (Intel Xeon).", "r²SCAN relaxation and displacements, in VASP, in the small cell (64 atoms): 960 s on 16 vCPUs (Intel Xeon).", "HSE06 relaxation and displacements, in VASP, in the small cell (64 atoms): 2,548 s on 32 vCPUs (AMD EPYC).", "PBEsol relaxation and displacements, in VASP, in the small cell (64 atoms): 947 s on 16 vCPUs (AMD EPYC).", "RPBE relaxation and displacements, in VASP, in the small cell (64 atoms): 644 s on 16 vCPUs (AMD EPYC).", "r²SCAN single point at another spin, in VASP, in the small cell (64 atoms): 230 s on 16 vCPUs (AMD EPYC)."]}